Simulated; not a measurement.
{"formula": "TiVAt6", "space_group": "P-31m", "property": "a calculation that gave no result", "of": {"calculation": "magnetocrystalline anisotropy", "settings": {"functional": "r2SCAN", "self-consistent": false}}, "method": {"name": "magnetocrystalline anisotropy, for the crystal as relaxed in r²SCAN+rVV10", "program": "dft"}, "notes": ["The remaining notes are on the crystal's structure and ground state.", "Nearly all the compounds of At from which the hull is built are copies of like elements' compounds, so a missing competing phase is likelier than usual.", "Spin–orbit coupling, left out unless a result names it, is strong in At. In our r²SCAN tests it raised four astatides' formation energies by 0.2 eV per At atom, lowered KAtF₄'s by as much, and narrowed the astatides' gaps by up to 0.9 eV.", "Without a U, the gap in r²SCAN+rVV10 of a compound with moments on an open d shell can be several times too narrow.", "With spin–orbit coupling a gap in r²SCAN+rVV10 is usually too narrow, so it needn't be nearer the real one than the gap without.", "r²SCAN+rVV10 can choose the wrong magnetic order, or give one to a crystal that really has none."], "structure": {"cell": {"a": 7.26, "c": 6.689}, "sites": [["Ti", "1a", 0, 0, 0], ["V", "1b", 0, 0, 0.5], ["At", "6k", 0.3213, 0, 0.2473]], "relaxed_in": "r²SCAN+rVV10", "starting_structure": "a guess, made by putting other elements into another crystal's structure, with its cell estimated from like compounds, by learned potentials and a fit to DFT's volumes"}, "ground_state": {"method": "r²SCAN+rVV10", "program": "dft", "energy_above_hull_meV_per_atom": 0, "magnetic_order": "antiferromagnetic"}, "notes_on_the_results": {"notes": ["The anisotropy is not settled, since spin–orbit coupling cants the spins or mixes the levels too strongly for second variation to hold. Second variation gives K = −0.40 MJ/m³, which isn't given as a value. Spin–orbit coupling is added to the collinear state by second variation. In r²SCAN the spin moments within atomic spheres are V ±2.45 μB. Without spin–orbit coupling, and on a rough k-mesh, the gap is about 0.6 eV. The finest k-mesh has 256 points, with 321 empty bands and a smearing of 0.05 eV."]}, "run_times": {"this_calculation": ["r²SCAN single point with force-theorem magnetic anisotropy, 2 runs (16 atoms, 32 k-points, spin-polarised): 99 s and 6.3 min (256-point k-mesh for the non-self-consistent bands) on 16 vCPUs (Intel Xeon).", "pymatgen, Ewald sums of magnetic dipoles: 1 s on 4 vCPUs (Intel Xeon).", "Together these used 2.1 vCPU-hours."]}}